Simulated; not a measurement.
{"formula": "Zr3Te4", "space_group": "P6_3/m", "property": "orbital make-up of the electronic states", "method": {"name": "r²SCAN+rVV10, with Löwdin's projections of the states", "program": "our DFT code", "known_error": "In our tests on 61 crystals, our DFT code and VASP agreed within 0.05 eV on a centre and 1 point on a share nine times in ten, but another choice of orbitals often changes a share by 10 to 60% of itself, and typically moves a centre by 0.1 eV, or by 0.3 for an early metal's d and 0.7 for a metal's p."}, "notes": ["Our DFT code projects the states on free atoms' orbitals, made orthogonal by Löwdin's method, and our own script averages over energy, so counts and shares are approximate.", "A shell's centre is the mean energy of the middle 80% of its filled states, over all its element's atoms, and its marks are the means around their 10% and 90% points. Its count includes its share of the bonds, so a formally empty shell has one too.", "Energies are from the Fermi level, and states are counted down to −17 eV. A shell may have gaps between its marks, so its centre is a mean and needn't be a level. Weight in a distant band can pull a mark far out, and the centre too.", "Densities of states are of both spins, and are converged to about 5%, except beside narrow peaks and in dips. Those at the Fermi level are averaged over about 0.1 eV, so beside a steep edge they take in its tail.", "The rest of the states lies in shells that aren't named, such as most elements' outer s, or in no orbital, as between the atoms. Most metals' empty p shells aren't projected on, so their neighbours' counts and shares take in part of that weight.", "These states are calculated without spin–orbit coupling, which would split Te 5p."], "values": {"filled_shells": {"Zr 4d": {"electrons_per_atom": 3.2, "centre_eV": -2.55, "lower_mark_eV": null, "upper_mark_eV": -0.4}, "Te 5s": {"electrons_per_atom": 1.7, "centre_eV": -11.91, "lower_mark_eV": -12.9, "upper_mark_eV": -10.1}, "Te 5p": {"electrons_per_atom": 4.3, "centre_eV": -3.6, "lower_mark_eV": -5.4, "upper_mark_eV": -2.1}}, "states_at_the_fermi_level_per_eV_per_atom": 0.29, "mean_states_per_eV_per_atom_in_ranges_from_the_fermi_level": {"−1.5 to 0 eV": 0.39, "−0.3 to 0 eV": 0.31, "0 to 0.3 eV": 0.52, "0 to 1.5 eV": 0.64}, "shares_at_the_fermi_level_percent": {"Zr 4d": 83, "Te 5p": 12, "Te 5s": 1, "the rest": 4}, "states_at_the_fermi_level_per_eV_per_atom_of_its_element": {"Zr 4d": 0.56, "Te 5s": 0.004, "Te 5p": 0.062}}, "structure": {"cell": {"a": 11.056, "c": 3.973}, "sites": [["Zr", "6h", 0.4906, 0.1267, 0.25], ["Te", "2c", "1/3", "2/3", 0.25], ["Te", "6h", 0.3442, 0.2913, 0.25]], "relaxed_in": "r²SCAN+rVV10", "starting_structure": "a guess, made by putting other elements into another crystal's structure, and relaxing or resizing it with learned potentials"}, "ground_state": {"method": "r²SCAN+rVV10", "program": "our DFT code", "energy_above_hull_meV_per_atom": 1, "magnetic_order": "none"}, "notes_on_the_results": {"notes": ["Part of Zr 4d lies far down, among the s bands, which pull its lower mark down to −7.3 eV, so that isn't given as a value.", "Within 1.5 eV of the Fermi level the density of states, per eV and atom and averaged over about 0.1 eV, is highest (1.28) at +1.45 eV. Within 1.5 eV of the Fermi level it is lowest (0.078) at −1.25 eV."]}, "run_times": {"this_property": ["Our DFT code, r²SCAN+rVV10 single point with density of states (14 atoms, 144 k-points, 833-point k-mesh for the density of states): 32 s on 16 vCPUs (AMD EPYC)."]}}